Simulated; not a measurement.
{"formula": "Mn4P6ON12", "space_group": "I-43m", "property": "orbital make-up of the electronic states", "method": {"name": "r²SCAN, with Löwdin's projections of the states", "program": "our DFT code", "known_error": "In our tests on 61 crystals, our DFT code and VASP agreed within 0.05 eV on a centre and 1 point on a share nine times in ten, but another choice of orbitals often changes a share by 10 to 60% of itself, and typically moves a centre by 0.1 eV, or by 0.3 for an early metal's d and 0.7 for a metal's p."}, "notes": ["Our DFT code projects the states on free atoms' orbitals, made orthogonal by Löwdin's method, and our own script averages over energy, so counts and shares are approximate.", "A shell's centre is the mean energy of the middle 80% of its filled states, over all its element's atoms, and its marks are the means around their 10% and 90% points. Its count includes its share of the bonds, so a formally empty shell has one too.", "Energies are from the valence-band top, and states are counted down to −12 eV. A shell may have gaps between its marks, so its centre is a mean and needn't be a level. Weight in a distant band can pull a mark far out, and the centre too.", "The shares of the highest filled and the lowest empty state are means over any states that are degenerate with them. Those within 0.3 eV can differ, since a flatter band nearby can outweigh that state.", "The rest of the states lies in shells that aren't named, such as most elements' outer s, or in no orbital, as between the atoms. At the lowest empty state it is so large that the named shells are a poor description. Most metals' empty p shells aren't projected on, so their neighbours' counts and shares take in part of that weight.", "The remaining notes are on the crystal's structure and ground state.", "r²SCAN can choose the wrong magnetic order, or give one to a crystal that really has none."], "caution": "Some of these results are doubtful; see the notes after them.", "values": {"filled_shells": {"Mn 3d": {"electrons_per_atom": 5.2, "centre_eV": -2.0, "lower_mark_eV": -4.6, "upper_mark_eV": -0.4}, "P 3p": {"electrons_per_atom": 1.4, "centre_eV": -7.49, "lower_mark_eV": -10.4, "upper_mark_eV": -3.4}, "O 2p": {"electrons_per_atom": 5.3, "centre_eV": -4.3, "lower_mark_eV": -5.2, "upper_mark_eV": -1.3}, "N 2p": {"electrons_per_atom": 4.4, "centre_eV": -4.34, "lower_mark_eV": -8.9, "upper_mark_eV": -1.3}}, "shares_within_0.3_eV_of_the_valence_band_top_percent": {"Mn 3d": 46, "N 2p": 44, "O 2p": 4, "P 3p": 1, "the rest": 5}, "shares_within_0.3_eV_of_the_conduction_band_bottom_percent": {"Mn 3d": 72, "N 2p": 3, "P 3p": 2, "the rest": 23}, "shares_of_the_highest_filled_state_percent": {"N 2p": 47, "Mn 3d": 44, "O 2p": 4, "the rest": 5}, "shares_of_the_lowest_empty_state_percent": {"Mn 3d": 19, "N 2p": 4, "P 3p": 1, "the rest": 76}}, "structure": {"cell": {"a": 8.143}, "sites": [["Mn", "8c", 0.1473, 0.1473, 0.1473], ["P", "12d", 0.25, 0.5, 0], ["O", "2a", 0, 0, 0], ["N", "24g", 0.1398, 0.1398, 0.4082]], "relaxed_in": "r²SCAN", "starting_structure": "a guess, made by putting other elements into another crystal's structure, and relaxing or resizing it with learned potentials"}, "ground_state": {"method": "r²SCAN", "program": "our DFT code", "energy_above_hull_meV_per_atom": 0, "magnetic_order": "antiferromagnetic"}, "notes_on_the_results": {"notes": ["What a shell has below the lowest energy that is counted, as in the 2s bands of N, O and F, is left out, so its count can be short. That limit may run through a band here, so the marks and centres of P 3p may depend on it.", "The remaining notes are on the crystal's structure and ground state.", "In its magnetic order, a distortion strains the crystal by up to 0.4% and shifts atoms by up to 0.02 Å, which is averaged out in the structure that is given.", "Without a U, the gap in r²SCAN of a compound with moments on an open d shell can be several times too narrow."]}, "run_times": {"this_property": ["Our DFT code, r²SCAN single point with density of states (23 atoms, 5×5×5 k-mesh, 10×10×10 k-mesh for the density of states, spin-polarised): 2.0 min on 16 vCPUs (AMD EPYC)."]}}